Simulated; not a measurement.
{"material": "P-3m1 SrMg₂N₂(10-11) on P4/nmm BiOI(001)", "family": "junctions of semiconductors and insulators", "design": {"substrate": "BiOI", "film": "SrMg2N2", "fit": 1}, "method": "One abrupt interface between two stoichiometric slabs in vacuum, at 0 K, with the film strained to the substrate. Indices are on the axes of each space group's standard setting. Each crystal was relaxed beforehand in r²SCAN+rVV10 in VASP. The learned potential PET-MAD ranked its faces and endings, and with D3 chose the arrangement, and but for magnetic metals and some other magnets set the film's thinning and inner displacements and each slab's far face, which DFT holds as they are. r²SCAN+rVV10 in our DFT code (PAW, 480 eV, dipole correction) relaxed up to 6 Å on each side of the interface, and the same atoms of each slab alone, for up to three pairs of endings. The values are those of the pair with the highest work of separation less the cost of its two cuts, which is the potential's. Band edges are those of the unstrained bulk crystals in HSE06, plus any spin–orbit shift, lined up by the atoms' potentials in each slab's middle, and followed to the interface along any field there. The spin–orbit shifts of BiOI are HSE06's own, on that build. They're how far the whole zone's edges move, against the mean potential, when the coupling is turned on. The spin–orbit shifts of SrMg₂N₂ are from r²SCAN in VASP.", "check_against_measurements": {"summary": "The valence offsets were compared with published measurements on 103 pairs, whatever face was measured, and the conduction offsets on 40, many of them derived from measured gaps. They were 0.91 and 0.93 eV off (root mean square). Half of the valence offsets were within 0.38 eV, but 19 missed by over 1 eV, and the worst by 3.9 eV. Sorted afterwards, those with a face that is said to be made neutral by a partly filled plane, or with a warning of a field, did no better than predicting no change, and those with a gap of over 6 eV were about 1.2 eV off. The work and the dipole are unchecked. About a fifth of the library was added after this comparison: most of its magnets, ordered alloys and semimetals, every crystal of over 24 atoms, and those with Pr, Nd or a noble gas.", "properties": {"valence offset": {"bar": "missed, with a mean error in a change of 0.92 eV, against a bar of 0.35 and 1.76 for predicting no change", "least_change_taken_as_resolved": "0.95 eV"}, "conduction offset": {"bar": "missed, with a mean error in a change of 0.70 eV, against a bar of 0.35 and 1.42 for predicting no change", "least_change_taken_as_resolved": "0.95 eV"}}}, "warnings": ["Nothing tests how far the two crystals would react in time, or whether this interface could be grown. Other faces, endings or oxygen contents can give very different values."], "caution": "Some of these results are doubtful; see the notes after them.", "substrate": {"formula": "BiOI", "space_group": "P4/nmm", "lattice_lengths_A": [3.995, 3.995, 9.234], "face": "(001)", "cells_in_the_ending": 1, "outer_planes_before_relaxing": "I, Bi at 1.8 Å", "on_the_relaxed_bare_face": "each element's outermost atom lies at a depth of 0.0 Å for I, 1.9 Å for Bi and 3.1 Å for O", "hse06_gap_eV": 1.89, "r2scan_rvv10_gap_without_spin_orbit_coupling_eV": 1.91, "spin_orbit_coupling_included": true, "bare_ionisation_energy_eV": 6.88, "bare_electron_affinity_eV": 4.99}, "film": {"formula": "SrMg2N2", "space_group": "P-3m1", "lattice_lengths_A": [3.603, 3.603, 6.334], "face": "(10-11)", "cells_in_the_ending": 1, "outer_planes_before_relaxing": "Mg, SrN₂ at 0.8 Å, Mg at 1.7 Å, Mg at 2.8 Å", "on_the_relaxed_bare_face": "each element's outermost atom lies at a depth of 0.0 Å for Mg, 0.5 Å for Sr and 0.5 Å for N", "note": "The lattice lengths are the unstrained crystal's, and the bare levels the strained film's.", "hse06_gap_eV": 2.95, "r2scan_rvv10_gap_without_spin_orbit_coupling_eV": 2.42, "spin_orbit_coupling_included": true, "bare_ionisation_energy_eV": 3.6, "bare_electron_affinity_eV": 0.65}, "fit": "5 cells of SrMg₂N₂(10-11) on 8 of BiOI(001), with [1-10-1] along [120], in 127.7 Å² and 271 atoms; the film is strained by +1.2% and −0.8% in the plane and +0.1% along its normal", "values": {"valence_offset_eV": null, "conduction_offset_eV": null, "work_of_separation_J_per_m2": 0.39, "shortest_distance_across_A": 3.07, "interface_dipole_eV": null, "alignment": null}, "standard_errors": {"valence_offset_eV": null, "conduction_offset_eV": null, "interface_dipole_eV": null}, "definitions": {"valence_offset_eV": "The film's valence edge less the substrate's.", "conduction_offset_eV": "The film's conduction edge less the substrate's.", "work_of_separation_J_per_m2": "The energy to part the interface into two relaxed slabs, with the film still strained.", "shortest_distance_across_A": "The shortest distance between an atom of the substrate and one of the film.", "interface_dipole_eV": "How far joining raises the film's levels against the substrate's, from where a common vacuum level puts them.", "standard_errors": "Rough allowances for tied endings, a field in a slab, charge in r²SCAN's bands or a semimetal's gap on the k-mesh. They aren't statistical, and leave out the method's own error."}, "search": ["the learned potential PET-MAD, with D3's dispersion, relaxed 32 placings, and has a work of separation of 0.73 J/m² for this one", "BiOI ends, before relaxing and in one cell of its face, in I, Bi at 1.8 Å", "SrMg₂N₂ ends, before relaxing and in one cell of its face, in Mg, SrN₂ at 0.8 Å, Mg at 1.7 Å, Mg at 2.8 Å"], "other_endings": [], "bonding": "shortest distance across 3.07 Å (Mg–I, the film's atom first); contacts within 1.17 times their covalent radii and 0.7 Å of both atoms' shortest: Mg–I 1.6 per nm² at 3.07–3.08 Å, Sr–I 3.1 per nm² at 3.48–3.69 Å", "structure": {"cell_A": [[3.995, 7.99, 0.0], [-11.984, 7.99, 0.0], [0.0, 0.0, 50.4]], "symbols": "I Bi O O Bi I I Bi O O Bi I I Bi O O Bi I I Bi O O Bi I I Bi O O Bi I I Bi O O Bi I I Bi O O Bi I I Bi O O Bi I I Bi O O Bi I I Bi O O Bi I I Bi O O Bi I I Bi O O Bi I I Bi O O Bi I I Bi O O Bi I I Bi O O Bi I I Bi O O Bi I Mg N Sr N Mg Mg N Sr N Mg Mg N Sr N Mg Mg N Sr N Mg Mg N Sr N Mg Mg N Sr N Mg Mg N Sr N Mg Mg N Sr N Mg Mg N Sr N Mg Mg N Sr N Mg Mg N Sr N Mg Mg N Sr N Mg Mg N Sr N Mg Mg N Sr N Mg Mg N Sr N Mg Mg N Sr N Mg Mg N Sr N Mg Mg N Sr N Mg Mg N Sr N Mg Mg N Sr N Mg Mg N Sr N Mg Mg N Sr N Mg Mg N Sr N Mg Mg N Sr N Mg Mg N Sr N Mg Mg N Sr N Mg Mg N Sr N Mg Mg N Sr N Mg Mg N Sr N Mg Mg N Sr N Mg Mg N Sr N Mg Mg N Sr N Mg Mg N Sr N Mg Mg N Sr N Mg Mg N Sr N Mg", "substrate_atoms": 96, "positions_from_the_learned_potential_A": [[-5.99, 7.99, 6.99], [-7.99, 9.98, 8.84], [-7.99, 7.99, 10.06], [-5.99, 9.99, 10.06], [-5.99, 7.99, 11.28], [-7.99, 9.99, 13.12], [-5.99, 7.99, 16.23], [-7.99, 9.99, 18.07], [-7.98, 8.0, 19.33], [-5.98, 9.99, 19.33], [-6.0, 8.0, 20.49], [-7.97, 10.02, 22.46], [-5.99, 11.99, 6.99], [-7.99, 13.98, 8.84], [-7.99, 11.98, 10.06], [-5.99, 13.98, 10.06], [-5.99, 11.98, 11.28], [-7.99, 13.98, 13.12], [-5.99, 11.98, 16.23], [-7.99, 13.98, 18.07], [-7.98, 11.99, 19.33], [-5.99, 13.99, 19.33], [-5.99, 11.98, 20.49], [-7.98, 13.96, 22.45], [-2.0, 4.0, 6.99], [-4.0, 5.99, 8.84], [-4.0, 3.99, 10.06], [-2.0, 5.99, 10.06], [-2.0, 3.99, 11.28], [-3.99, 5.99, 13.12], [-2.0, 3.99, 16.23], [-3.99, 5.99, 18.07], [-4.0, 3.99, 19.33], [-2.0, 5.99, 19.33], [-1.98, 3.99, 20.49], [-4.03, 6.01, 22.47], [-2.0, 7.99, 6.99], [-4.0, 9.98, 8.84], [-4.0, 7.99, 10.06], [-2.0, 9.99, 10.06], [-2.0, 7.99, 11.28], [-3.99, 9.99, 13.12], [-2.0, 7.99, 16.23], [-3.99, 9.99, 18.07], [-3.99, 7.99, 19.33], [-2.0, 9.98, 19.34], [-2.0, 7.99, 20.49], [-3.95, 10.0, 22.56], [-5.99, 4.0, 6.99], [-7.99, 5.99, 8.84], [-4.0, 11.98, 10.06], [-5.99, 5.99, 10.06], [-5.99, 3.99, 11.28], [-7.99, 5.99, 13.12], [-5.99, 3.99, 16.23], [-7.99, 5.99, 18.07], [-3.99, 11.98, 19.33], [-5.99, 6.0, 19.34], [-5.98, 4.0, 20.49], [-8.02, 6.03, 22.41], [-9.99, 7.99, 6.99], [-0.0, 1.99, 8.84], [3.99, 7.99, 10.06], [-9.99, 9.99, 10.06], [-9.99, 7.99, 11.28], [0.0, 2.0, 13.12], [-9.99, 7.99, 16.23], [0.0, 2.0, 18.07], [-11.98, 7.99, 19.33], [-9.98, 9.99, 19.32], [-9.99, 7.99, 20.49], [0.01, 1.99, 22.54], [2.0, 4.0, 6.99], [-0.0, 5.99, 8.84], [-0.0, 3.99, 10.06], [2.0, 5.99, 10.06], [2.0, 3.99, 11.28], [0.0, 5.99, 13.12], [2.0, 3.99, 16.23], [0.0, 5.99, 18.07], [-0.01, 3.98, 19.33], [2.0, 5.98, 19.33], [-9.98, 11.98, 20.49], [-0.02, 5.95, 22.41], [2.0, 7.99, 6.99], [-0.0, 9.98, 8.84], [-0.0, 7.99, 10.06], [-2.0, 2.0, 10.06], [2.0, 7.99, 11.28], [0.0, 9.99, 13.12], [2.0, 7.99, 16.23], [0.0, 9.99, 18.07], [-0.0, 7.99, 19.33], [-2.0, 1.99, 19.33], [1.99, 7.99, 20.49], [0.03, 9.94, 22.47], [-9.71, 10.08, 43.41], [-9.76, 8.06, 42.91], [-0.57, 0.67, 42.95], [-7.93, 10.97, 42.51], [-7.96, 8.95, 41.82], [-10.21, 7.83, 40.83], [0.12, 1.02, 40.14], [-7.29, 11.29, 39.95], [-8.39, 8.74, 39.77], [-10.06, 9.91, 39.12], [-0.24, 0.83, 38.01], [-8.3, 14.78, 37.32], [-7.77, 9.05, 37.16], [-10.43, 9.72, 37.02], [-10.5, 7.69, 36.33], [-8.68, 14.59, 35.2], [-7.15, 9.36, 34.51], [-9.82, 10.03, 34.36], [-10.88, 7.5, 34.21], [-0.56, 0.67, 33.53], [-7.53, 9.17, 32.4], [-9.2, 10.34, 31.71], [-10.26, 7.81, 31.56], [3.05, 8.47, 31.41], [-7.41, 11.24, 30.72], [-9.57, 10.14, 29.58], [-9.66, 8.11, 28.98], [-0.36, 0.78, 28.75], [-7.78, 11.04, 28.62], [-7.79, 9.03, 27.85], [-10.05, 7.91, 26.89], [0.28, 1.1, 26.25], [-7.05, 11.43, 25.63], [-8.31, 8.78, 25.85], [-9.92, 9.97, 25.24], [-8.11, 6.88, 43.41], [-4.16, 12.85, 42.91], [-6.96, 13.45, 42.95], [-6.33, 7.77, 42.51], [-6.37, 5.76, 41.82], [-4.62, 12.63, 40.83], [-6.27, 13.8, 40.14], [-5.69, 8.09, 39.95], [-6.8, 5.54, 39.77], [-8.46, 6.71, 39.12], [-6.63, 13.61, 38.01], [-6.7, 11.58, 37.32], [-6.17, 5.86, 37.16], [-8.83, 6.52, 37.02], [-4.91, 12.48, 36.33], [-7.08, 11.39, 35.2], [-5.56, 6.17, 34.51], [-8.22, 6.83, 34.36], [-5.29, 12.29, 34.21], [-6.96, 13.46, 33.53], [-5.93, 5.98, 32.4], [-7.6, 7.14, 31.71], [-4.67, 12.6, 31.56], [-7.33, 13.27, 31.41], [-5.81, 8.04, 30.72], [-7.98, 6.96, 29.59], [-4.06, 12.91, 28.98], [-6.75, 13.56, 28.75], [-6.19, 7.85, 28.64], [-6.21, 5.85, 27.88], [-4.46, 12.7, 26.91], [-6.11, 13.87, 26.25], [-5.37, 8.23, 25.55], [-6.69, 5.57, 25.86], [-8.31, 6.77, 25.29], [-2.52, 11.68, 43.41], [-2.56, 9.65, 42.91], [-5.36, 10.26, 42.95], [-4.73, 4.58, 42.51], [-0.77, 10.55, 41.82], [-3.02, 9.43, 40.83], [-4.67, 10.6, 40.14], [-4.1, 4.9, 39.95], [-1.2, 10.34, 39.77], [-2.87, 11.51, 39.12], [-5.04, 10.42, 38.01], [-5.11, 8.39, 37.32], [-0.58, 10.65, 37.16], [-3.24, 11.32, 37.02], [-3.31, 9.29, 36.33], [-5.49, 8.2, 35.2], [-3.96, 2.97, 34.51], [-2.63, 11.63, 34.36], [-3.69, 9.1, 34.21], [-5.36, 10.26, 33.53], [-0.34, 10.77, 32.4], [-2.01, 11.93, 31.71], [-3.07, 9.4, 31.56], [-5.74, 10.07, 31.41], [-4.21, 4.84, 30.72], [-2.39, 11.75, 29.58], [-2.46, 9.71, 28.99], [-5.17, 10.35, 28.74], [-4.59, 4.65, 28.62], [-0.61, 10.62, 27.89], [-2.86, 9.52, 26.91], [-4.53, 10.68, 26.25], [-3.91, 4.97, 25.72], [-1.14, 10.41, 25.87], [-2.77, 11.56, 25.27], [-0.92, 8.48, 43.41], [-0.97, 6.46, 42.91], [-3.77, 7.06, 42.95], [0.86, 9.37, 42.51], [0.82, 7.36, 41.82], [-1.42, 6.24, 40.83], [-3.07, 7.41, 40.14], [-2.5, 1.7, 39.95], [0.39, 7.14, 39.77], [-1.27, 8.31, 39.12], [-3.44, 7.22, 38.01], [-3.51, 5.19, 37.32], [1.02, 7.46, 37.16], [-1.64, 8.12, 37.02], [-1.71, 6.09, 36.33], [-3.89, 5.0, 35.2], [1.64, 7.76, 34.51], [-1.03, 8.43, 34.36], [-2.09, 5.9, 34.21], [-3.76, 7.07, 33.53], [1.26, 7.57, 32.4], [-0.41, 8.74, 31.71], [-1.48, 6.21, 31.56], [-4.14, 6.87, 31.41], [1.38, 9.64, 30.72], [-0.79, 8.54, 29.59], [-0.87, 6.51, 28.97], [-3.56, 7.17, 28.74], [1.0, 9.45, 28.64], [0.97, 7.45, 27.87], [-1.27, 6.31, 26.87], [-2.92, 7.5, 26.23], [-2.17, 1.85, 25.58], [0.51, 7.2, 25.86], [-1.1, 8.41, 25.3], [0.67, 5.28, 43.41], [0.63, 3.26, 42.91], [-2.17, 3.87, 42.95], [2.46, 6.17, 42.51], [-9.56, 12.15, 41.82], [0.18, 3.04, 40.83], [-1.47, 4.21, 40.14], [3.09, 6.49, 39.95], [-9.99, 11.94, 39.77], [0.33, 5.11, 39.12], [-1.84, 4.03, 38.01], [-1.91, 2.0, 37.32], [-9.37, 12.25, 37.16], [-0.04, 4.93, 37.02], [-0.12, 2.9, 36.33], [-2.29, 1.81, 35.2], [-8.75, 12.56, 34.51], [0.57, 5.23, 34.36], [-0.49, 2.7, 34.21], [-2.16, 3.87, 33.53], [-9.13, 12.37, 32.4], [1.19, 5.54, 31.71], [0.12, 3.01, 31.56], [-2.54, 3.68, 31.41], [2.98, 6.44, 30.72], [0.81, 5.36, 29.58], [0.74, 3.32, 28.97], [-1.95, 3.97, 28.74], [2.6, 6.25, 28.61], [-9.4, 12.22, 27.87], [0.35, 3.12, 26.9], [-1.31, 4.28, 26.23], [-8.67, 14.6, 25.71], [-9.89, 11.99, 25.84], [0.47, 5.18, 25.26]], "relaxed_positions_A": [[-5.99, 7.99, 6.99], [-7.99, 9.98, 8.84], [-7.99, 7.99, 10.06], [-5.99, 9.99, 10.06], [-5.99, 7.99, 11.28], [-7.99, 9.99, 13.12], [-5.99, 7.99, 16.23], [-7.99, 9.99, 18.07], [-7.98, 8.0, 19.3], [-5.98, 9.99, 19.3], [-6.0, 8.0, 20.48], [-7.96, 10.02, 22.4], [-5.99, 11.99, 6.99], [-7.99, 13.98, 8.84], [-7.99, 11.98, 10.06], [-5.99, 13.98, 10.06], [-5.99, 11.98, 11.28], [-7.99, 13.98, 13.12], [-5.99, 11.98, 16.23], [-7.99, 13.98, 18.07], [-7.98, 11.99, 19.3], [-6.0, 13.99, 19.3], [-5.99, 11.98, 20.48], [-7.99, 13.98, 22.39], [-2.0, 4.0, 6.99], [-4.0, 5.99, 8.84], [-4.0, 3.99, 10.06], [-2.0, 5.99, 10.06], [-2.0, 3.99, 11.28], [-3.99, 5.99, 13.12], [-2.0, 3.99, 16.23], [-3.99, 5.99, 18.07], [-4.01, 3.99, 19.3], [-2.01, 5.99, 19.3], [-1.98, 3.99, 20.49], [-4.02, 5.99, 22.41], [-2.0, 7.99, 6.99], [-4.0, 9.98, 8.84], [-4.0, 7.99, 10.06], [-2.0, 9.99, 10.06], [-2.0, 7.99, 11.28], [-3.99, 9.99, 13.12], [-2.0, 7.99, 16.23], [-3.99, 9.99, 18.07], [-3.99, 7.99, 19.3], [-2.0, 9.98, 19.3], [-2.01, 7.99, 20.48], [-3.97, 9.99, 22.45], [-5.99, 4.0, 6.99], [-7.99, 5.99, 8.84], [-4.0, 11.98, 10.06], [-5.99, 5.99, 10.06], [-5.99, 3.99, 11.28], [-7.99, 5.99, 13.12], [-5.99, 3.99, 16.23], [-7.99, 5.99, 18.07], [-3.99, 11.98, 19.3], [-5.99, 5.99, 19.31], [-5.98, 4.0, 20.48], [-8.01, 6.02, 22.35], [-9.99, 7.99, 6.99], [-0.0, 1.99, 8.84], [3.99, 7.99, 10.06], [-9.99, 9.99, 10.06], [-9.99, 7.99, 11.28], [0.0, 2.0, 13.12], [-9.99, 7.99, 16.23], [0.0, 2.0, 18.07], [-11.98, 7.99, 19.3], [-9.98, 9.99, 19.29], [-10.0, 7.99, 20.48], [0.0, 2.0, 22.43], [2.0, 4.0, 6.99], [-0.0, 5.99, 8.84], [-0.0, 3.99, 10.06], [2.0, 5.99, 10.06], [2.0, 3.99, 11.28], [0.0, 5.99, 13.12], [2.0, 3.99, 16.23], [0.0, 5.99, 18.07], [-0.0, 3.99, 19.29], [2.0, 5.99, 19.29], [-9.99, 11.99, 20.49], [-0.02, 5.96, 22.35], [2.0, 7.99, 6.99], [-0.0, 9.98, 8.84], [-0.0, 7.99, 10.06], [-2.0, 2.0, 10.06], [2.0, 7.99, 11.28], [0.0, 9.99, 13.12], [2.0, 7.99, 16.23], [0.0, 9.99, 18.07], [-0.0, 7.99, 19.3], [-1.99, 1.99, 19.29], [1.99, 8.0, 20.49], [0.04, 9.95, 22.41], [-9.71, 10.08, 43.42], [-9.76, 8.06, 42.92], [-0.57, 0.67, 42.97], [-7.93, 10.97, 42.52], [-7.97, 8.95, 41.83], [-10.21, 7.83, 40.84], [0.12, 1.02, 40.15], [-7.29, 11.29, 39.96], [-8.4, 8.74, 39.78], [-10.06, 9.91, 39.14], [-0.25, 0.83, 38.02], [-8.3, 14.78, 37.33], [-7.77, 9.05, 37.18], [-10.43, 9.72, 37.03], [-10.5, 7.69, 36.34], [-8.68, 14.59, 35.21], [-7.16, 9.36, 34.52], [-9.82, 10.03, 34.37], [-10.88, 7.5, 34.23], [-0.57, 0.67, 33.54], [-7.53, 9.17, 32.41], [-9.2, 10.34, 31.72], [-10.27, 7.8, 31.57], [3.05, 8.47, 31.42], [-7.41, 11.23, 30.73], [-9.57, 10.14, 29.6], [-9.65, 8.11, 28.97], [-0.36, 0.78, 28.77], [-7.77, 11.05, 28.61], [-7.81, 9.03, 27.88], [-10.06, 7.9, 26.91], [0.28, 1.09, 26.25], [-7.06, 11.42, 25.69], [-8.3, 8.78, 25.85], [-9.93, 9.97, 25.3], [-8.12, 6.88, 43.42], [-4.16, 12.85, 42.92], [-6.96, 13.45, 42.97], [-6.33, 7.77, 42.52], [-6.37, 5.76, 41.83], [-4.62, 12.63, 40.84], [-6.27, 13.8, 40.15], [-5.7, 8.09, 39.96], [-6.8, 5.54, 39.78], [-8.46, 6.71, 39.14], [-6.64, 13.61, 38.02], [-6.71, 11.58, 37.33], [-6.17, 5.86, 37.18], [-8.84, 6.52, 37.03], [-4.91, 12.48, 36.34], [-7.09, 11.39, 35.21], [-5.56, 6.17, 34.52], [-8.22, 6.83, 34.37], [-5.29, 12.29, 34.23], [-6.96, 13.46, 33.54], [-5.94, 5.97, 32.41], [-7.6, 7.14, 31.72], [-4.67, 12.6, 31.57], [-7.34, 13.26, 31.42], [-5.81, 8.04, 30.73], [-7.98, 6.95, 29.61], [-4.05, 12.91, 28.98], [-6.75, 13.55, 28.77], [-6.17, 7.85, 28.62], [-6.22, 5.84, 27.9], [-4.46, 12.7, 26.93], [-6.11, 13.87, 26.25], [-5.42, 8.22, 25.65], [-6.69, 5.58, 25.86], [-8.32, 6.77, 25.31], [-2.52, 11.67, 43.42], [-2.57, 9.65, 42.92], [-5.37, 10.26, 42.97], [-4.74, 4.58, 42.52], [-0.78, 10.55, 41.83], [-3.02, 9.43, 40.84], [-4.67, 10.6, 40.15], [-4.1, 4.9, 39.96], [-1.21, 10.34, 39.78], [-2.87, 11.5, 39.14], [-5.04, 10.42, 38.02], [-5.11, 8.39, 37.33], [-0.58, 10.65, 37.18], [-3.24, 11.32, 37.03], [-3.31, 9.29, 36.34], [-5.49, 8.2, 35.21], [-3.96, 2.97, 34.52], [-2.63, 11.62, 34.37], [-3.69, 9.09, 34.23], [-5.36, 10.26, 33.54], [-0.34, 10.77, 32.41], [-2.01, 11.93, 31.72], [-3.08, 9.4, 31.57], [-5.74, 10.07, 31.42], [-4.21, 4.84, 30.73], [-2.39, 11.74, 29.6], [-2.46, 9.71, 28.98], [-5.17, 10.35, 28.77], [-4.57, 4.66, 28.61], [-0.62, 10.62, 27.9], [-2.87, 9.52, 26.92], [-4.53, 10.68, 26.25], [-3.9, 4.99, 25.75], [-1.12, 10.4, 25.87], [-2.75, 11.57, 25.31], [-0.93, 8.48, 43.42], [-0.97, 6.46, 42.92], [-3.77, 7.06, 42.97], [0.86, 9.37, 42.52], [0.82, 7.35, 41.83], [-1.42, 6.24, 40.84], [-3.07, 7.41, 40.15], [-2.5, 1.7, 39.96], [0.39, 7.14, 39.78], [-1.27, 8.31, 39.14], [-3.44, 7.22, 38.02], [-3.51, 5.19, 37.33], [1.02, 7.45, 37.18], [-1.64, 8.12, 37.03], [-1.72, 6.09, 36.34], [-3.89, 5.0, 35.21], [1.63, 7.76, 34.52], [-1.03, 8.43, 34.37], [-2.09, 5.9, 34.23], [-3.76, 7.06, 33.54], [1.25, 7.57, 32.41], [-0.41, 8.74, 31.72], [-1.48, 6.21, 31.57], [-4.14, 6.87, 31.42], [1.38, 9.64, 30.73], [-0.79, 8.55, 29.61], [-0.86, 6.52, 28.97], [-3.56, 7.17, 28.77], [1.02, 9.45, 28.62], [0.97, 7.45, 27.89], [-1.27, 6.31, 26.9], [-2.91, 7.5, 26.24], [-2.22, 1.83, 25.65], [0.51, 7.2, 25.85], [-1.12, 8.4, 25.33], [0.67, 5.28, 43.42], [0.63, 3.26, 42.92], [-2.17, 3.86, 42.97], [2.45, 6.17, 42.52], [-9.56, 12.15, 41.83], [0.18, 3.04, 40.84], [-1.48, 4.21, 40.15], [3.09, 6.49, 39.96], [-9.99, 11.94, 39.78], [0.33, 5.11, 39.14], [-1.84, 4.03, 38.02], [-1.91, 2.0, 37.33], [-9.37, 12.25, 37.18], [-0.05, 4.92, 37.03], [-0.12, 2.9, 36.34], [-2.29, 1.8, 35.21], [-8.75, 12.56, 34.52], [0.57, 5.23, 34.37], [-0.5, 2.7, 34.23], [-2.16, 3.87, 33.54], [-9.13, 12.37, 32.41], [1.18, 5.54, 31.72], [0.12, 3.01, 31.57], [-2.54, 3.68, 31.42], [2.98, 6.44, 30.73], [0.81, 5.36, 29.6], [0.75, 3.32, 28.97], [-1.96, 3.97, 28.77], [2.62, 6.26, 28.6], [-9.41, 12.22, 27.89], [0.34, 3.12, 26.91], [-1.32, 4.28, 26.23], [-8.68, 14.59, 25.75], [-9.89, 11.99, 25.84], [0.46, 5.18, 25.29]], "largest_force_eV_per_A": 0.033}, "notes_on_the_results": {"warnings": ["The slab of BiOI carries a field. The values are less sure for that.", "The comparison with measurements had no search of the whole zone, and took every spin–orbit shift from r²SCAN, so it doesn't test how the edges of BiOI are found here."], "why_null": "Values of valence_offset_eV, conduction_offset_eV, interface_dipole_eV and alignment that aren't known to be sound are left out."}, "run_times": ["structure search with the learned potential PET-MAD and D3 (271 atoms): 337 s on 16 vCPUs (Intel Xeon).", "r²SCAN+rVV10 potentials and edges of a bulk crystal in our DFT code, 2 runs (5 to 6 atoms): 6 to 7 s each on 16 vCPUs (AMD EPYC).", "HSE06 band edges of a bulk crystal in our DFT code, 2 runs (5 to 6 atoms): 9 s each on 16 vCPUs (Intel Xeon).", "r²SCAN+rVV10 relaxation of a slab in our DFT code, 3 runs (96 to 271 atoms): 49 to 1,807 s each on 16 vCPUs (AMD EPYC, Intel Xeon).", "r²SCAN+rVV10 single point of a slab in our DFT code (271 atoms): 526 s on 60 vCPUs (AMD EPYC).", "r²SCAN+rVV10 single point of a slab in our DFT code, 2 runs (96 to 175 atoms): 72 to 183 s each on 16 vCPUs (Intel Xeon).", "HSE06 band edges of BiOI, at listed points and over the zone, in our DFT code (6 atoms): 17 s on 16 vCPUs (Intel Xeon).", "HSE06 band edges of BiOI over the zone, without and with spin–orbit coupling, each started from r²SCAN, in our DFT code (6 atoms): 41 s on 16 vCPUs (Intel Xeon).", "HSE06 band edges of SrMg₂N₂, at listed points and over the zone, in our DFT code (5 atoms): 11 s on 16 vCPUs (AMD EPYC)."]}